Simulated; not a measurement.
{"formula": "AgPSe3F6", "space_group": "C2/m", "property": "Bader charges", "method": {"name": "r²SCAN+rVV10, with Bader's analysis of the density", "program": "our DFT code", "known_error": "In our tests on over 100 crystals, our DFT code's and VASP's mean charges of an element differed by 0.01 e in the median, and by about 0.3 e at most, in perchlorates, where our DFT code's match a calculation with all the electrons."}, "notes": ["Sites are numbered by element in the order of the structure's list, and are given only where an element's atoms differ by 0.05 e or more.", "A Bader charge is not an oxidation state: in a salt it's usually smaller, and in an alloy it also counts how the atoms share the space.", "Our own script averages the atoms' charges, and gives any maximum of the density on a bond between two like atoms of a non-metal or metalloid to those atoms.", "The remaining notes are on the crystal's structure and ground state.", "r²SCAN+rVV10 puts Cu's and Ag's filled d levels too high, so such a compound's gap is typically 1 to 2 eV too narrow, and can close."], "structure": {"cell": {"a": 9.12, "b": 14.972, "c": 5.209, "beta": 92.09}, "sites": [["Ag", "2a", 0, 0, 0], ["Ag", "2d", 0, 0.5, 0.5], ["P", "4g", 0, 0.3265, 0], ["Se", "4i", 0.2245, 0, 0.6209], ["Se", "8j", 0.1118, 0.1215, 0.3958], ["F", "8j", 0.0899, 0.3288, 0.2727], ["F", "8j", 0.1073, 0.2513, 0.8945], ["F", "8j", 0.1088, 0.4046, 0.8962]], "relaxed_in": "r²SCAN+rVV10", "starting_structure": "a guess, made by putting other elements into another crystal's structure, and relaxing or resizing it with learned potentials"}, "values": {"mean_charges_e": {"Ag": 0.55, "P": 3.99, "Se": 0.14, "F": -0.83}, "charges_of_unlike_sites_e": {"Ag1": 0.44, "Ag2": 0.66, "Se1": 0.07, "Se2": 0.17}, "mean_basin_volumes_Å3": {"Ag": 20.4, "P": 2.1, "Se": 24.7, "F": 13.5}}, "ground_state": {"method": "r²SCAN+rVV10", "program": "our DFT code", "energy_above_hull_meV_per_atom": 0, "magnetic_order": "none"}, "run_times": {"this_property": ["Our DFT code, r²SCAN+rVV10 single point with Bader charges (22 atoms, 120 k-points): 20 s on 16 vCPUs (AMD EPYC)."]}}